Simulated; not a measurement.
{"formula": "Ti3Mn3SiAs2", "space_group": "P-62m", "property": "Bader charges", "method": {"name": "r²SCAN, with Bader's analysis of the density", "program": "our DFT code", "known_error": "In our tests on over 100 crystals, our DFT code's and VASP's mean charges of an element differed by 0.01 e in the median, and by about 0.3 e at most, in perchlorates, where our DFT code's match a calculation with all the electrons."}, "notes": ["A Bader charge is not an oxidation state: in a salt it's usually smaller, and in an alloy it also counts how the atoms share the space.", "Our own script averages the atoms' charges, and gives any maximum of the density on a bond between two like atoms of a non-metal or metalloid to those atoms.", "Electrons between the atoms, as in an electride, count as an atom's unless the density has a maximum there.", "The remaining notes are on the crystal's structure and ground state.", "r²SCAN can give a metal moments that are too large, or that the real one lacks, and can choose the wrong order.", "r²SCAN's large moments on Mn made several metals' volumes over 5% too large in our tests."], "values": {"mean_charges_e": {"Ti": 1.29, "Mn": 0.23, "Si": -1.27, "As": -1.65}, "mean_basin_volumes_Å3": {"Ti": 10.9, "Mn": 12.9, "Si": 17.7, "As": 21.6}}, "structure": {"cell": {"a": 6.48, "c": 3.635}, "sites": [["Ti", "3f", 0.4128, 0, 0], ["Mn", "3g", 0.7556, 0, 0.5], ["Si", "1a", 0, 0, 0], ["As", "2d", "1/3", "2/3", 0.5]], "relaxed_in": "r²SCAN", "starting_structure": "a guess, made by putting other elements into another crystal's structure, and relaxing or resizing it with learned potentials"}, "ground_state": {"method": "r²SCAN", "program": "our DFT code", "energy_above_hull_meV_per_atom": 0, "magnetic_order": "ferrimagnetic"}, "run_times": {"this_property": ["Our DFT code, r²SCAN single point with Bader charges (9 atoms, 1,024 k-points, spin-polarised): 3.3 min on 4 vCPUs (AMD EPYC)."]}}